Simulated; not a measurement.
{"material": "Fm-3m Cs₂SnCl₆(110) on F-43m ScNiBi(110)", "family": "junctions of semiconductors and insulators", "design": {"substrate": "ScNiBi", "film": "Cs2SnCl6", "fit": 1}, "method": "One abrupt interface between two stoichiometric slabs in vacuum, at 0 K, with the film strained to the substrate. Indices are on the axes of each space group's standard setting. Each crystal was relaxed beforehand in r²SCAN+rVV10 in VASP. The learned potential PET-MAD ranked its faces and endings, and with D3 chose the arrangement, and but for magnetic metals and some other magnets set the film's thinning and inner displacements and each slab's far face, which DFT holds as they are. r²SCAN+rVV10 in our DFT code (PAW, 480 eV, dipole correction) relaxed up to 6 Å on each side of the interface, and the same atoms of each slab alone, for up to three pairs of endings. The values are those of the pair with the highest work of separation less the cost of its two cuts, which is the potential's less what the bare slabs gain in DFT. Band edges are those of the unstrained bulk crystals in HSE06, plus any spin–orbit shift from r²SCAN in VASP, lined up by the atoms' potentials in each slab's middle, and followed to the interface along any field there.", "check_against_measurements": {"summary": "The valence offsets were compared with published measurements on 103 pairs, whatever face was measured, and the conduction offsets on 40, many of them derived from measured gaps. They were 0.91 and 0.93 eV off (root mean square). Half of the valence offsets were within 0.38 eV, but 19 missed by over 1 eV, and the worst by 3.9 eV. Sorted afterwards, those with a face that is said to be made neutral by a partly filled plane, or with a warning of a field, did no better than predicting no change, and those with a gap of over 6 eV were about 1.2 eV off. The work and the dipole are unchecked. About a fifth of the library was added after this comparison: most of its magnets, ordered alloys and semimetals, every crystal of over 24 atoms, and those with Pr, Nd or a noble gas.", "properties": {"valence offset": {"bar": "missed, with a mean error in a change of 0.92 eV, against a bar of 0.35 and 1.76 for predicting no change", "least_change_taken_as_resolved": "0.95 eV"}, "conduction offset": {"bar": "missed, with a mean error in a change of 0.70 eV, against a bar of 0.35 and 1.42 for predicting no change", "least_change_taken_as_resolved": "0.95 eV"}}}, "known_limit": "Our DFT code often warns that a k-mesh, which is shifted off Γ, lacks the crystal's symmetry. For 107 bulk crystals with that warning, the HSE06 gaps were within 0.1 eV of VASP's. Its effect on the slabs is untested.", "warnings": ["Spin–orbit coupling may close or invert ScNiBi's gap, which these edges don't allow for, so they may be out by a few tenths of an eV.", "Nothing tests how far the two crystals would react in time, or whether this interface could be grown. Other faces, endings or oxygen contents can give very different values."], "caution": "Some of these results are doubtful; see the notes after them.", "substrate": {"formula": "ScNiBi", "space_group": "F-43m", "lattice_lengths_A": [6.195, 6.195, 6.195], "face": "(110)", "cells_in_the_ending": 1, "outer_planes_before_relaxing": "ScNiBi, ScNiBi at 2.2 Å", "on_the_relaxed_bare_face": "each element's outermost atom lies at a depth of 0.0 Å for Bi, 0.3 Å for Sc and 0.4 Å for Ni", "hse06_gap_eV": 0.2, "r2scan_rvv10_gap_without_spin_orbit_coupling_eV": 0.26, "spin_orbit_coupling_included": true, "bare_ionisation_energy_eV": 3.84, "bare_electron_affinity_eV": 3.63}, "film": {"formula": "Cs2SnCl6", "space_group": "Fm-3m", "lattice_lengths_A": [10.288, 10.288, 10.288], "face": "(110)", "cells_in_the_ending": 1, "outer_planes_before_relaxing": "Cl₂, Cs₂SnCl₂ at 1.7 Å (the cut goes through a plane of Cl₄, and leaves it partly filled, with Cl₂)", "on_the_relaxed_bare_face": "each element's outermost atom lies at a depth of 0.0 Å for Cl, 1.7 Å for Sn and 1.7 Å for Cs", "note": "The lattice lengths are the unstrained crystal's, and the bare levels the strained film's.", "hse06_gap_eV": 3.92, "r2scan_rvv10_gap_without_spin_orbit_coupling_eV": 3.06, "spin_orbit_coupling_included": true, "bare_ionisation_energy_eV": 8.22, "bare_electron_affinity_eV": 4.3}, "fit": "1 cell of Cs₂SnCl₆(110) on 3 of ScNiBi(110), with [1-10] along [1-1-2], in 81.4 Å² and 144 atoms; the film is strained by +4.3% and +4.3% in the plane and −1.9% along its normal", "values": {"valence_offset_eV": -3.27, "conduction_offset_eV": 0.44, "work_of_separation_J_per_m2": 0.88, "shortest_distance_across_A": 2.31, "interface_dipole_eV": 1.11, "alignment": "straddling (type I), with the lower conduction edge in ScNiBi and the higher valence edge in ScNiBi"}, "standard_errors": {}, "definitions": {"valence_offset_eV": "The film's valence edge less the substrate's.", "conduction_offset_eV": "The film's conduction edge less the substrate's.", "work_of_separation_J_per_m2": "The energy to part the interface into two relaxed slabs, with the film still strained.", "shortest_distance_across_A": "The shortest distance between an atom of the substrate and one of the film.", "interface_dipole_eV": "How far joining raises the film's levels against the substrate's, from where a common vacuum level puts them."}, "search": ["the learned potential PET-MAD, with D3's dispersion, relaxed 32 placings, and has a work of separation of 0.93 J/m² for this one", "ScNiBi ends, before relaxing and in one cell of its face, in ScNiBi, ScNiBi at 2.2 Å", "Cs₂SnCl₆ ends, before relaxing and in one cell of its face, in Cl₂, Cs₂SnCl₂ at 1.7 Å (the cut goes through a plane of Cl₄, and leaves it partly filled, with Cl₂)"], "other_endings": [], "bonding": "shortest distance across 2.31 Å (Cl–Ni, the film's atom first); contacts within 1.17 times their covalent radii and 0.7 Å of both atoms' shortest: Cl–Ni 2.5 per nm² at 2.31–2.36 Å, Cl–Sc 4.9 per nm² at 2.51–2.66 Å, Cs–Bi 1.2 per nm² at 4.32 Å", "structure": {"cell_A": [[4.381, 6.195, 0.0], [-8.761, 6.195, 0.0], [0.0, 0.0, 56.0]], "symbols": "Sc Ni Bi Sc Ni Bi Sc Ni Bi Sc Ni Bi Sc Ni Bi Sc Ni Bi Sc Ni Bi Sc Ni Bi Sc Ni Bi Sc Ni Bi Sc Ni Bi Sc Ni Bi Sc Ni Bi Sc Ni Bi Sc Ni Bi Sc Ni Bi Sc Ni Bi Sc Ni Bi Sc Ni Bi Sc Ni Bi Sc Ni Bi Sc Ni Bi Sc Ni Bi Sc Ni Bi Sc Ni Bi Sc Ni Bi Sc Ni Bi Sc Ni Bi Sc Ni Bi Sc Ni Bi Sc Ni Bi Sc Ni Bi Sc Ni Bi Cl Cl Cs Cs Sn Cl Cl Cl Cl Cl Cl Cs Cs Sn Cl Cl Cl Cl Cl Cl Cs Cs Sn Cl Cl Cl Cl Cl Cl Cs Cs Sn Cl Cl Cl Cl Cl Cl Cs Cs Sn Cl Cl Cl Cl", "substrate_atoms": 99, "positions_from_the_learned_potential_A": [[-4.38, 6.3, 7.24], [-2.19, 7.84, 7.31], [-4.38, 3.16, 6.94], [-2.19, 9.29, 9.26], [-4.38, 10.83, 9.3], [-2.19, 6.18, 9.34], [-4.38, 6.2, 11.51], [-2.19, 7.75, 11.51], [-4.38, 9.29, 11.49], [-2.19, 9.29, 13.68], [-4.38, 10.84, 13.68], [-2.19, 6.2, 13.68], [-0.0, 6.2, 15.87], [-2.19, 7.74, 15.87], [-4.38, 9.29, 15.87], [-2.19, 9.29, 18.06], [-4.38, 4.65, 18.06], [-2.19, 6.2, 18.06], [-4.38, 6.2, 20.25], [-2.19, 7.74, 20.25], [-0.0, 9.29, 20.25], [-2.19, 9.29, 22.44], [-4.38, 10.84, 22.44], [-2.19, 6.2, 22.44], [-4.39, 6.19, 24.61], [-2.2, 7.74, 24.6], [-4.38, 9.3, 24.65], [-2.18, 9.28, 26.86], [-4.37, 10.84, 26.88], [-2.2, 6.15, 26.76], [-4.4, 6.23, 28.89], [-2.18, 7.8, 28.79], [-4.35, 9.32, 29.11], [-0.0, 0.11, 7.24], [-6.57, 7.84, 7.31], [-4.38, 9.36, 6.94], [-6.57, 9.29, 9.26], [0.0, 4.64, 9.3], [-6.57, 6.18, 9.34], [0.0, 0.0, 11.51], [-6.57, 7.75, 11.51], [0.0, 3.1, 11.49], [2.19, 3.1, 13.68], [0.0, 4.65, 13.68], [-6.57, 6.2, 13.68], [-4.38, 6.2, 15.87], [-6.57, 7.74, 15.87], [-0.0, 3.1, 15.87], [2.19, 3.1, 18.06], [-4.38, 10.84, 18.06], [-6.57, 6.2, 18.06], [0.0, 0.0, 20.25], [-6.57, 7.74, 20.25], [-4.38, 9.29, 20.25], [2.19, 3.1, 22.44], [0.0, 4.65, 22.44], [-6.57, 6.2, 22.44], [-8.75, 6.2, 24.6], [-6.57, 7.75, 24.59], [0.0, 3.1, 24.62], [2.19, 3.11, 26.86], [0.01, 4.63, 26.79], [-6.61, 6.19, 26.78], [-8.74, 6.22, 29.31], [-6.59, 7.83, 28.84], [-0.04, 3.13, 29.11], [-0.0, 6.3, 7.24], [-2.19, 1.65, 7.31], [0.0, 3.16, 6.94], [-2.19, 3.09, 9.26], [-4.38, 4.64, 9.3], [2.19, 6.18, 9.34], [0.0, 6.2, 11.51], [-2.19, 1.55, 11.51], [-4.38, 3.1, 11.49], [-2.19, 3.1, 13.68], [-4.38, 4.65, 13.68], [2.19, 6.2, 13.68], [4.38, 6.2, 15.87], [2.19, 7.74, 15.87], [-0.0, 9.29, 15.87], [-2.19, 3.1, 18.06], [-0.0, 4.65, 18.06], [2.19, 6.2, 18.06], [-0.0, 6.2, 20.25], [2.19, 7.74, 20.25], [-0.0, 3.1, 20.25], [-2.19, 3.1, 22.44], [-4.38, 4.65, 22.44], [2.19, 6.2, 22.44], [0.01, 6.19, 24.61], [-2.18, 1.55, 24.59], [-0.0, 9.29, 24.62], [-2.19, 3.08, 26.85], [-4.41, 4.63, 26.8], [2.24, 6.17, 26.76], [0.01, 6.24, 28.85], [-2.17, 1.58, 28.83], [-4.37, 3.12, 29.11], [3.2, 4.99, 49.06], [0.88, 1.7, 49.06], [-4.72, 8.14, 47.32], [0.06, 4.76, 47.31], [-0.15, 0.25, 47.41], [-2.15, 1.67, 47.35], [-6.91, 5.02, 47.36], [0.85, 1.65, 45.63], [3.24, 5.04, 45.63], [-3.33, 5.04, 45.56], [-1.34, 7.85, 45.57], [-2.36, 1.82, 43.81], [-6.69, 4.88, 43.81], [-2.34, 6.45, 43.81], [-4.35, 7.87, 43.8], [-0.33, 5.02, 43.8], [-1.33, 7.87, 42.09], [-3.35, 5.02, 42.09], [3.22, 5.02, 41.96], [0.86, 1.68, 41.95], [-4.56, 8.02, 40.24], [-0.12, 4.88, 40.24], [-0.15, 0.25, 40.24], [-2.16, 1.69, 40.24], [-6.9, 5.02, 40.24], [0.87, 1.68, 38.52], [3.22, 5.02, 38.52], [-3.35, 5.02, 38.39], [-1.33, 7.88, 38.38], [-2.34, 1.79, 36.56], [-6.71, 4.92, 36.64], [-2.34, 6.45, 36.7], [-4.35, 7.91, 36.72], [-0.35, 5.0, 36.69], [-1.33, 7.83, 34.93], [-3.38, 5.08, 34.94], [2.99, 5.09, 34.37], [0.98, 1.74, 34.47], [-4.52, 8.12, 33.32], [-0.24, 4.86, 33.26], [-0.13, 0.32, 32.75], [-2.17, 2.02, 33.02], [-2.56, 10.92, 33.25], [-6.33, 6.26, 30.48], [1.96, 6.09, 30.4]], "relaxed_positions_A": [[-4.38, 6.3, 7.24], [-2.19, 7.84, 7.31], [-4.38, 3.16, 6.94], [-2.19, 9.29, 9.26], [-4.38, 10.83, 9.3], [-2.19, 6.18, 9.34], [-4.38, 6.2, 11.51], [-2.19, 7.75, 11.51], [-4.38, 9.29, 11.49], [-2.19, 9.29, 13.68], [-4.38, 10.84, 13.68], [-2.19, 6.2, 13.68], [0.0, 6.2, 15.87], [-2.19, 7.74, 15.87], [-4.38, 9.29, 15.87], [-2.19, 9.29, 18.06], [-4.38, 4.65, 18.06], [-2.19, 6.2, 18.06], [-4.38, 6.2, 20.25], [-2.19, 7.74, 20.25], [0.0, 9.29, 20.25], [-2.19, 9.29, 22.44], [-4.38, 10.84, 22.44], [-2.19, 6.2, 22.44], [-4.39, 6.21, 24.62], [-2.2, 7.75, 24.61], [-4.38, 9.31, 24.64], [-2.18, 9.28, 26.86], [-4.37, 10.86, 26.87], [-2.2, 6.16, 26.78], [-4.43, 6.23, 28.88], [-2.18, 7.79, 28.81], [-4.36, 9.3, 29.13], [-0.0, 0.11, 7.24], [-6.57, 7.84, 7.31], [-4.38, 9.36, 6.94], [-6.57, 9.29, 9.26], [0.0, 4.64, 9.3], [-6.57, 6.18, 9.34], [0.0, 0.0, 11.51], [-6.57, 7.75, 11.51], [0.0, 3.1, 11.49], [2.19, 3.1, 13.68], [0.0, 4.65, 13.68], [-6.57, 6.2, 13.68], [-4.38, 6.2, 15.87], [-6.57, 7.74, 15.87], [0.0, 3.1, 15.87], [2.19, 3.1, 18.06], [-4.38, 10.84, 18.06], [-6.57, 6.2, 18.06], [0.0, 0.0, 20.25], [-6.57, 7.74, 20.25], [-4.38, 9.29, 20.25], [2.19, 3.1, 22.44], [0.0, 4.65, 22.44], [-6.57, 6.2, 22.44], [-8.75, 6.21, 24.61], [-6.57, 7.75, 24.6], [0.0, 3.1, 24.63], [2.2, 3.12, 26.87], [0.02, 4.67, 26.82], [-6.62, 6.21, 26.76], [-8.74, 6.17, 29.27], [-6.58, 7.83, 28.86], [-0.01, 3.06, 29.06], [-0.0, 6.3, 7.24], [-2.19, 1.65, 7.31], [0.0, 3.16, 6.94], [-2.19, 3.09, 9.26], [-4.38, 4.64, 9.3], [2.19, 6.18, 9.34], [0.0, 6.2, 11.51], [-2.19, 1.55, 11.51], [-4.38, 3.1, 11.49], [-2.19, 3.1, 13.68], [-4.38, 4.65, 13.68], [2.19, 6.2, 13.68], [4.38, 6.2, 15.87], [2.19, 7.74, 15.87], [0.0, 9.29, 15.87], [-2.19, 3.1, 18.06], [0.0, 4.65, 18.06], [2.19, 6.2, 18.06], [0.0, 6.2, 20.25], [2.19, 7.74, 20.25], [0.0, 3.1, 20.25], [-2.19, 3.1, 22.44], [-4.38, 4.65, 22.44], [2.19, 6.2, 22.44], [0.01, 6.21, 24.63], [-2.19, 1.55, 24.6], [-0.0, 9.3, 24.63], [-2.2, 3.1, 26.86], [-4.41, 4.67, 26.81], [2.25, 6.2, 26.76], [0.03, 6.25, 28.84], [-2.18, 1.6, 28.86], [-4.37, 3.13, 29.14], [3.2, 5.0, 49.02], [0.87, 1.7, 49.02], [-4.73, 8.14, 47.28], [0.05, 4.76, 47.27], [-0.16, 0.25, 47.37], [-2.16, 1.68, 47.31], [-6.92, 5.03, 47.32], [0.85, 1.66, 45.59], [3.23, 5.05, 45.59], [-3.34, 5.05, 45.52], [-1.35, 7.86, 45.53], [-2.37, 1.83, 43.77], [-6.69, 4.89, 43.77], [-2.35, 6.45, 43.77], [-4.35, 7.88, 43.76], [-0.34, 5.03, 43.76], [-1.33, 7.88, 42.05], [-3.36, 5.03, 42.04], [3.22, 5.03, 41.92], [0.86, 1.69, 41.91], [-4.57, 8.03, 40.2], [-0.12, 4.89, 40.2], [-0.16, 0.26, 40.2], [-2.17, 1.7, 40.2], [-6.9, 5.02, 40.2], [0.86, 1.68, 38.48], [3.22, 5.03, 38.48], [-3.35, 5.03, 38.35], [-1.33, 7.88, 38.34], [-2.35, 1.81, 36.53], [-6.7, 4.91, 36.63], [-2.35, 6.45, 36.65], [-4.35, 7.9, 36.67], [-0.35, 5.0, 36.66], [-1.33, 7.83, 34.9], [-3.38, 5.07, 34.9], [3.0, 5.06, 34.47], [0.98, 1.73, 34.56], [-4.56, 8.1, 33.27], [-0.2, 4.84, 33.24], [-0.12, 0.28, 32.83], [-2.17, 2.0, 33.06], [-2.53, 10.9, 33.29], [-6.38, 6.18, 30.46], [1.99, 6.02, 30.4]], "largest_force_eV_per_A": 0.049}, "notes_on_the_results": {"warnings": ["Cs₂SnCl₆'s bare levels, and so the dipole, are those of its partly filled plane, and may be far from a real surface's. So may the line-up, where the crystals hardly bond.", "The joined cell has next to no gap in r²SCAN, so the offsets depend on how the states there are filled.", "The joined cell has rearranged, moving an atom of Cl in Cs₂SnCl₆ by 2.5 Å, and another search could end elsewhere.", "The crystals have begun to react or mix, and the values include that. These atoms have lost at least half of their shortest bonds to their own crystal, and are bonded to the other: 2 Cl of Cs₂SnCl₆ (from Sn to Ni)."]}, "run_times": ["structure search with the learned potential PET-MAD and D3 (144 atoms): 207 s on 16 vCPUs (Intel Xeon).", "r²SCAN+rVV10 potentials and edges of a bulk crystal in our DFT code, 2 runs (3 to 9 atoms): 6 to 10 s each on 16 vCPUs (AMD EPYC).", "HSE06 band edges of a bulk crystal in our DFT code, 2 runs (3 to 9 atoms): 7 to 10 s each on 16 vCPUs (AMD EPYC).", "r²SCAN+rVV10 relaxation of a slab in our DFT code, 3 runs (45 to 144 atoms): 27 to 459 s each on 16 vCPUs (Intel Xeon).", "r²SCAN+rVV10 single point of a slab in our DFT code, 3 runs (45 to 144 atoms): 40 to 243 s each on 16 vCPUs (Intel Xeon)."]}